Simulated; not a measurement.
{"formula": "SrGeV2O8", "space_group": "C2/c", "property": "lattice thermal conductivity", "of": {"temperature_K": 300}, "method": {"name": "the phonons' Boltzmann equation with three-phonon, four-phonon and isotope scattering, and wave-like tunnelling between branches, on forces from r²SCAN", "program": "The DFT code, phono3py 4.13 and FourPhonon 1.3, with our own scripts for the force constants", "known_error": "In our test of r²SCAN near 300 K on 44 crystals that are bonded in three dimensions, it lay typically 13% above single crystals' measured values and 50% above polycrystals', and one in ten was off by a factor of 2."}, "notes": ["The crystal is taken as perfectly ordered, and any mixing of its elements on one kind of site, as in a solid solution, would usually lower the conductivity, and greatly if their masses differ widely.", "The conductivity is a mean over directions, for the perfect lattice as it is at 0 K, whether or not that survives to this temperature.", "The force constants were fitted to the forces in 70 randomly displaced supercells, with Born charges found by perturbation theory with r²SCAN.", "The strongest bonds set the cubic forces' share, which says little of a loosely held atom.", "The carriers' medians are weighted by the heat that each mode carries, and that of the free path needn't be the product of the other two. These medians follow whichever modes still carry the heat, so more scattering can raise them.", "Branches are counted from the lowest at each wavevector.", "The phonons' mesh has 270 wavevectors, and a listed mode's share of the heat is that of all its equivalent wavevectors together. The modes nearest Γ also stand for the longer waves that the mesh misses, so their shares, and those of the lowest frequencies, depend on the mesh.", "Tunnelling between branches is in the conductivity, and is left out of the shares of the heat and of the medians.", "An element's sites are numbered in the order in which the structure lists them.", "Wavevectors q are in the reciprocal axes of the conventional cell.", "The remaining notes are on the crystal's structure and ground state.", "In our tests on thirteen oxides of pentavalent V, the gap in r²SCAN was from 13% narrower than the measured one to 30% wider, and more often wider."], "values": {"conductivity_W_per_m_K": 2.9, "conductivity_by_axis_W_per_m_K": {"a": 2.4, "b": 3.9, "c": 2.4}, "isotopically_pure_conductivity_W_per_m_K": 2.9, "conductivity_in_100_nm_grains_W_per_m_K": 2.2, "conductivity_by_axis_within_one_100_nm_grain_W_per_m_K": {"a": 1.8, "b": 3.0, "c": 1.9}, "frequency_below_which_heat_is_carried_in_100_nm_grains_cm-1": {"50%": 63, "90%": 362}, "percent_of_heat_by_the_lowest_three_branches_in_100_nm_grains": 58, "lattice_thermal_diffusivity_mm2_per_s": 1.3, "isochoric_heat_capacity_MJ_per_m3_K": 2.18, "heat_carriers": {"median_free_path_nm": 26, "median_speed_km_per_s": 2.8, "median_lifetime_ps": 7.7, "percent_of_heat_capacity_that_carries_half_the_heat": 0.57}, "frequency_below_which_heat_is_carried_cm-1": {"50%": 50, "90%": 320}, "percent_of_heat_by_frequency_cm-1": {"0 to 50": 49, "50 to 100": 26, "100 to 150": 7, "150 to 200": 2, "200 to 250": 3, "250 to 300": 2, "300 to 350": 3, "350 to 400": 3, "400 to 450": 1, "over 450": 4}, "percent_of_heat_by_branch": {"1": 26, "2": 25, "3": 19, "4": 2, "5": 1, "6": 1, "7 to 72": 26}, "modes_that_carry_the_most_heat": [{"branch": 3, "at": "q = (0, 1/9, 0)", "equivalent_wavevectors": 2, "frequency_cm-1": 47, "speed_km_per_s": 6.6, "lifetime_ps": 18, "percent_of_heat": 4.6}, {"branch": 1, "at": "q = (0, 1/9, 0)", "equivalent_wavevectors": 2, "frequency_cm-1": 22, "speed_km_per_s": 3.1, "lifetime_ps": 68, "percent_of_heat": 4.0}, {"branch": 2, "at": "q = (0, 1/9, 0)", "equivalent_wavevectors": 2, "frequency_cm-1": 25, "speed_km_per_s": 3.5, "lifetime_ps": 44, "percent_of_heat": 3.3}, {"branch": 2, "at": "q = (0, 0, 1/5)", "equivalent_wavevectors": 2, "frequency_cm-1": 30, "speed_km_per_s": 3.1, "lifetime_ps": 43, "percent_of_heat": 3.0}, {"branch": 1, "at": "q = (0, 0, 1/5)", "equivalent_wavevectors": 2, "frequency_cm-1": 23, "speed_km_per_s": 2.9, "lifetime_ps": 45, "percent_of_heat": 2.7}, {"branch": 2, "at": "q = (1/3, 0, 0)", "equivalent_wavevectors": 2, "frequency_cm-1": 29, "speed_km_per_s": 3.6, "lifetime_ps": 30, "percent_of_heat": 2.7}, {"branch": 3, "at": "q = (1/3, 1/9, −1/5)", "equivalent_wavevectors": 4, "frequency_cm-1": 60, "speed_km_per_s": 5.4, "lifetime_ps": 7.8, "percent_of_heat": 2.7}, {"branch": 1, "at": "q = (1/3, 0, −1/5)", "equivalent_wavevectors": 2, "frequency_cm-1": 27, "speed_km_per_s": 3.0, "lifetime_ps": 40, "percent_of_heat": 2.6}], "heat_capacity_weighted_anharmonic_linewidth_percent_of_frequency": 2.5, "cubic_forces_at_classical_thermal_displacements_percent_of_harmonic": 14, "four_phonon_percent_of_heat_carrying_phonons_scattering": 8, "tunnelling_percent_of_conductivity": 15}, "structure": {"cell": {"a": 16.304, "b": 5.492, "c": 8.427, "beta": 119.12}, "sites": [["Sr", "4e", 0, 0.669, 0.25], ["Ge", "4c", 0.25, 0.25, 0], ["V", "8f", 0.1469, 0.2305, 0.2655], ["O", "8f", 0.0405, 0.28, 0.0954], ["O", "8f", 0.1444, 0.0536, 0.8613], ["O", "8f", 0.1686, 0.4755, 0.414], ["O", "8f", 0.2274, 0.225, 0.1954]], "relaxed_in": "r²SCAN", "starting_structure": "a guess, made by putting other elements into another crystal's structure, and relaxing or resizing it with learned potentials"}, "ground_state": {"method": "r²SCAN", "program": "dft", "energy_above_hull_meV_per_atom": 0, "magnetic_order": "none"}, "notes_on_the_results": {"notes": ["The conductivity would be 8% higher without four-phonon scattering, and unchanged in the relaxation-time approximation.", "Our own correction for the longest sound waves, which phono3py's mesh samples poorly, gives 15% of the conductivity.", "The grains' walls are taken to scatter every phonon. The conductivity in grains includes 0.45 W/(m K) of tunnelling, which was calculated again with the walls' scattering added to the modes' widths. The values by axis within one grain include tunnelling.", "Tunnelling isn't calculated again for the mean values without four-phonon scattering and with one isotope of each element, but is held at 0.44 W/(m K).", "By the fitted force constants, the lowest optical mode at Γ is 74 cm⁻¹, moving the atoms mostly along b, with 63% of its kinetic energy on Sr and 27% on O (13% on O3); and the lowest mode of the waves that double the cell, at the zone-boundary point q = (1, 0, 0), is 49 cm⁻¹, moving the atoms mostly along c, with 38% of its kinetic energy on O (12% on O4 and 11% on O2), 32% on V and 27% on Ge. A mode can be low because its atoms are heavy, so these shares needn't show which atom is held most loosely.", "A separate calculation of its harmonic spectrum, by frozen waves, found no imaginary mode at its own wavevectors."]}, "run_times": {"this_property": ["Drawing of randomly displaced supercells: 3 s on 4 vCPUs (Intel Xeon).", "r²SCAN single point, 74 runs: from 7 s (120 atoms, 2 k-points) to 31 s (120 atoms, 6 k-points) on 16 vCPUs (AMD EPYC), summing to 20 min.", "r²SCAN DFPT permittivity and Born charges with their ground state (24 atoms, 36 k-points, further k-points of its own for the field's response): 20 s on 16 vCPUs (AMD EPYC).", "phono3py and FourPhonon, phonon Boltzmann transport with three-phonon scattering and randomly sampled four-phonon processes, after a fit of force constants to given forces (24 atoms, 270 three-phonon q-points): 13 min on 16 vCPUs (Intel Xeon).", "Together these used 9.1 vCPU-hours."]}}